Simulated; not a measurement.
{"material": "Pm-3n V₃Sn(110) on P-3m1 Ba₃MgNb₂O₉(11-20)", "family": "metals on semiconductors and insulators", "design": {"substrate": "Ba3MgNb2O9", "film": "V3Sn", "fit": 1}, "method": "One abrupt interface between two stoichiometric slabs in vacuum, at 0 K, with the film strained to the substrate. Indices are on the axes of each space group's standard setting. Each crystal was relaxed beforehand in r²SCAN+rVV10 in VASP. The learned potential PET-MAD ranked its faces and endings, and with D3 chose the arrangement, and but for magnetic metals and some other magnets set the film's thinning and inner displacements and each slab's far face, which DFT holds as they are. r²SCAN+rVV10 in our DFT code (PAW, 480 eV, dipole correction) relaxed up to 6 Å on each side of the interface, and the same atoms of each slab alone, for up to three pairs of endings. The values are those of the pair with the highest work of separation less the cost of its two cuts, which is the potential's less what the bare slabs gain in DFT. Band edges are those of the unstrained bulk crystals in HSE06, plus any spin–orbit shift from r²SCAN in VASP, lined up by the atoms' potentials in each slab's middle, and followed to the interface along any field there.", "check_against_measurements": {"summary": "The barriers were compared with published measurements on 249 pairs, whatever face was measured and with a pair's two barriers related by its measured gap, and were 0.45 eV off for electrons and 0.53 for holes (root mean square), with the largest misses on wide gaps. Their differences between two substrates under one metal beat predicting none, though for electrons only narrowly without the gaps of over 5 eV, but those between two metals on one substrate didn't: they were 0.44 eV off against 0.38, though 70% of those measured at 0.2 eV or more had the right sign. The works were compared with those of 62 pairs, mostly from liquid drops on ceramics or glass and then raised by 28% (the median by which the solid metals' calculated surface energies exceed their liquids' measured surface tensions), and were 0.76 J/m² too high on average, most of all on nitrides, SiC and diamond, and their differences were worse than predicting none (1.04 against 0.54 J/m²). The dipole is unchecked. Where two metals' barriers were calculated to differ by 0.65 eV or more, the measured difference was typically a third of that, so a ranking of metals is the calculation's, and may not hold in real contacts. The 25 electron barriers that were calculated at 0.6 eV or less, with 1.5 eV or more for holes, were 0.5 eV too low on average. About a fifth of the library was added after this comparison: most of its magnets, ordered alloys and semimetals, every crystal of over 24 atoms, and those with Pr, Nd or a noble gas. Eleven electron barriers with those metals, seven of them Cr's, were then 0.77 eV off, or 0.43 without Cr on BN, which was 2.2 eV too low. Three more were stopped unfinished.", "properties": {"electron barrier": {"bar": "missed, with an error in a change of substrate of 0.63 eV, against a bar of 0.40 and 1.31 for predicting no change", "least_change_taken_as_resolved": "0.65 eV"}, "hole barrier": {"bar": "missed, with an error in a change of substrate of 0.80 eV, against a bar of 0.40 and 1.71 for predicting no change", "least_change_taken_as_resolved": "0.8 eV"}}, "failed": {"a barrier's change between two metals on one substrate": "an error of 0.44 eV, against a bar of 0.40 and 0.38 for predicting no change", "work of separation": "an error in a change of 1.04 J/m², against a bar of 0.45 and 0.54 for predicting no change"}}, "known_limit": "Against measurements of liquid metals on crystals with a gap, this method's works of separation did worse than predicting no change. They are those of ideal, clean faces, and can be many times the measured ones, above all on diamond, SiC and nitrides.", "warnings": ["Nothing tests how far the two crystals would react in time, or whether this interface could be grown. Other faces, endings or oxygen contents can give very different values."], "caution": "Some of these results are doubtful; see the notes after them.", "substrate": {"formula": "Ba3MgNb2O9", "space_group": "P-3m1", "lattice_lengths_A": [5.762, 5.762, 7.072], "face": "(11-20)", "cells_in_the_ending": 1, "outer_planes_before_relaxing": "O₃, Ba₃MgNb₂O₃ at 1.4 Å, O₆ at 2.9 Å (the cut goes through a plane of O₆, and leaves it partly filled, with O₃)", "on_the_relaxed_bare_face": "each element's outermost atom lies at a depth of 0.0 Å for O, 1.1 Å for Ba, 1.2 Å for Nb and 1.7 Å for Mg", "hse06_gap_eV": 4.26, "r2scan_rvv10_gap_without_spin_orbit_coupling_eV": 3.29, "spin_orbit_coupling_included": true, "bare_ionisation_energy_eV": 7.1, "bare_electron_affinity_eV": 2.84}, "film": {"formula": "V3Sn", "space_group": "Pm-3n", "lattice_lengths_A": [4.928, 4.928, 4.928], "face": "(110)", "cells_in_the_ending": 1, "outer_planes_before_relaxing": "V₂, V₂ at 0.9 Å, V₂ at 1.7 Å, Sn₂ at 2.6 Å", "on_the_relaxed_bare_face": "each element's outermost atom lies at a depth of 0.0 Å for V and 2.5 Å for Sn", "note": "The lattice lengths are the unstrained crystal's, and the bare levels the strained film's.", "bare_work_function_eV": 3.81}, "fit": "2 cells of V₃Sn(110) on 1 of Ba₃MgNb₂O₉(11-20), with [1-10] along [0001], in 70.6 Å² and 169 atoms; the film is strained by +1.5% and +1.3% in the plane and −1.4% along its normal", "values": {"electron_barrier_eV": 0.21, "hole_barrier_eV": 4.04, "work_of_separation_J_per_m2": 2.5, "shortest_distance_across_A": 1.96, "interface_dipole_eV": 0.76}, "standard_errors": {"electron_barrier_eV": 0.2, "hole_barrier_eV": 0.2, "interface_dipole_eV": 0.2}, "definitions": {"electron_barrier_eV": "The substrate's conduction edge less the Fermi level.", "hole_barrier_eV": "The Fermi level less the substrate's valence edge.", "work_of_separation_J_per_m2": "The energy to part the interface into two relaxed slabs, with the film still strained.", "shortest_distance_across_A": "The shortest distance between an atom of the substrate and one of the film.", "interface_dipole_eV": "How far joining raises the film's levels against the substrate's, from where a common vacuum level puts them.", "standard_errors": "Rough allowances for tied endings, a field in a slab, charge in r²SCAN's bands or a semimetal's gap on the k-mesh. They aren't statistical, and leave out the method's own error."}, "search": ["the learned potential PET-MAD, with D3's dispersion, relaxed 32 placings of 3 pairs of endings, and has a work of separation of 2.58 J/m² for this one", "Ba₃MgNb₂O₉ ends, before relaxing and in one cell of its face, in O₃, Ba₃MgNb₂O₃ at 1.4 Å, O₆ at 2.9 Å (the cut goes through a plane of O₆, and leaves it partly filled, with O₃)", "V₃Sn ends, before relaxing and in one cell of its face, in V₂, V₂ at 0.9 Å, V₂ at 1.7 Å, Sn₂ at 2.6 Å"], "other_endings": ["in the same DFT with V₃Sn ending in Sn, V₂ at 0.9 Å, V₂ at 1.7 Å, V₂ at 2.6 Å (the cut goes through a plane of Sn₂, and leaves it partly filled, with Sn), which ranks 0.86 J/m² behind: electron barrier 0.23 eV, hole barrier 4.02 eV, dipole +1.57 eV and work of separation 1.70 J/m², with a bare work function of 4.64 eV for V₃Sn and V–O nearest across (its joined cell's furthest atom, of Sn, moved 3.99 Å; less sure, for charge in r²SCAN's own bands and a rearranged joined cell)"], "bonding": "shortest distance across 1.96 Å (V–O, the film's atom first); contacts within 1.17 times their covalent radii and 0.7 Å of both atoms' shortest: V–O 21.3 per nm² at 1.96–2.23 Å, V–Nb 1.4 per nm² at 2.51 Å, V–Ba 2.8 per nm² at 3.45–3.47 Å", "structure": {"cell_A": [[7.072, 0.0, 0.0], [0.0, 9.98, 0.0], [0.0, 0.0, 48.0]], "symbols": "O O O Ba Ba Ba Mg Nb Nb O O O O O O O O O Ba Ba Ba Mg Nb Nb O O O O O O O O O Ba Ba Ba Mg Nb Nb O O O O O O O O O Ba Ba Ba Mg Nb Nb O O O O O O O O O Ba Ba Ba Mg Nb Nb O O O O O O O O O Ba Ba Ba Mg Nb Nb O O O O O O O O O Ba Ba Ba Mg Nb Nb O O O O O O Sn Sn V V V V V V Sn Sn V V V V V V Sn Sn V V V V V V Sn Sn V V V V V V Sn Sn V V V V V V Sn Sn V V V V V V Sn Sn V V V V V V Sn Sn V V V V V V", "substrate_atoms": 105, "positions_from_the_learned_potential_A": [[0.17, 2.38, 7.58], [2.36, 5.95, 7.37], [4.81, 4.14, 7.29], [0.02, 0.08, 8.78], [4.77, 6.4, 8.63], [2.38, 3.41, 8.3], [3.49, 9.96, 8.95], [1.4, 6.6, 8.76], [5.79, 3.18, 8.47], [0.07, 5.15, 8.7], [2.2, 8.44, 8.58], [4.67, 1.57, 8.57], [4.8, 4.1, 10.03], [2.43, 5.94, 10.14], [7.03, 7.56, 10.0], [7.0, 2.43, 10.24], [2.25, 0.91, 10.09], [4.77, 9.07, 10.09], [7.04, 4.96, 11.5], [4.7, 1.73, 11.54], [2.36, 8.35, 11.63], [3.59, 4.96, 11.53], [1.24, 1.74, 11.53], [5.83, 8.31, 11.54], [0.0, 9.94, 11.55], [2.3, 3.31, 11.55], [4.8, 6.69, 11.56], [4.76, 9.13, 12.95], [2.31, 0.85, 12.95], [0.0, 2.49, 12.99], [0.0, 7.48, 12.99], [2.31, 5.84, 13.03], [4.76, 4.14, 13.03], [0.0, 9.98, 14.43], [4.72, 6.65, 14.43], [2.36, 3.33, 14.43], [3.54, 9.98, 14.43], [1.27, 6.65, 14.43], [5.8, 3.33, 14.43], [0.0, 4.99, 14.43], [2.31, 8.27, 14.43], [4.76, 1.71, 14.43], [4.76, 4.14, 15.83], [2.31, 5.84, 15.83], [0.0, 7.48, 15.87], [0.0, 2.49, 15.87], [2.31, 0.85, 15.91], [4.76, 9.13, 15.91], [0.0, 4.99, 17.31], [4.72, 1.66, 17.31], [2.36, 8.32, 17.31], [3.54, 4.99, 17.31], [1.27, 1.66, 17.31], [5.8, 8.32, 17.31], [0.0, 9.98, 17.31], [2.31, 3.28, 17.31], [4.76, 6.7, 17.31], [4.76, 9.13, 18.71], [2.31, 0.85, 18.71], [0.0, 2.49, 18.75], [0.0, 7.48, 18.75], [2.31, 5.84, 18.79], [4.76, 4.14, 18.79], [0.0, 9.98, 20.19], [4.72, 6.65, 20.19], [2.36, 3.33, 20.19], [3.54, 9.98, 20.19], [1.27, 6.65, 20.19], [5.8, 3.33, 20.19], [0.0, 4.99, 20.19], [2.31, 8.27, 20.19], [4.76, 1.71, 20.19], [4.76, 4.14, 21.59], [2.31, 5.84, 21.59], [0.0, 7.48, 21.63], [0.0, 2.49, 21.63], [2.31, 0.85, 21.67], [4.76, 9.13, 21.67], [0.02, 4.97, 23.08], [4.71, 1.72, 23.07], [2.37, 8.31, 23.02], [3.56, 5.01, 23.05], [1.24, 1.66, 23.04], [5.83, 8.3, 23.02], [7.04, 0.01, 23.03], [2.31, 3.29, 23.06], [4.81, 6.67, 23.04], [4.72, 9.06, 24.49], [2.27, 0.81, 24.46], [0.02, 2.45, 24.59], [0.02, 7.57, 24.56], [2.4, 5.97, 24.57], [4.82, 4.09, 24.64], [6.9, 0.07, 25.69], [4.88, 6.46, 25.77], [2.42, 3.38, 25.73], [3.53, 9.96, 25.86], [1.29, 6.74, 26.02], [5.93, 3.31, 26.16], [0.13, 4.96, 25.91], [2.18, 8.58, 26.35], [4.61, 1.66, 25.96], [4.44, 3.94, 27.49], [2.65, 5.76, 27.31], [0.36, 2.89, 27.77], [0.69, 2.61, 40.71], [4.2, 5.11, 40.71], [6.89, 5.1, 39.8], [5.09, 2.61, 39.8], [2.44, 3.86, 38.9], [2.45, 6.35, 38.9], [5.17, 5.11, 38.14], [6.8, 2.62, 38.14], [4.22, 2.61, 37.23], [0.68, 5.11, 37.22], [3.32, 5.11, 36.44], [1.58, 2.61, 36.44], [5.98, 3.86, 35.54], [5.98, 6.36, 35.54], [1.58, 5.11, 34.66], [3.33, 2.61, 34.66], [0.68, 2.61, 33.83], [4.22, 5.11, 33.82], [6.84, 5.11, 33.01], [5.14, 2.62, 33.03], [2.48, 3.83, 32.18], [2.43, 6.35, 32.25], [5.13, 5.05, 31.21], [6.92, 2.64, 31.23], [4.19, 2.55, 30.49], [0.81, 5.09, 30.49], [3.34, 4.85, 28.94], [1.63, 2.63, 29.28], [5.87, 3.98, 28.86], [6.16, 6.53, 28.93], [0.79, 5.07, 27.81], [4.22, 1.91, 27.86], [0.69, 7.6, 40.71], [4.2, 0.12, 40.71], [6.89, 0.11, 39.8], [5.09, 7.6, 39.8], [2.44, 8.85, 38.9], [2.45, 1.36, 38.9], [5.17, 0.12, 38.14], [6.8, 7.61, 38.14], [4.22, 7.6, 37.23], [0.68, 0.12, 37.22], [3.32, 0.12, 36.44], [1.58, 7.6, 36.44], [5.98, 8.85, 35.54], [5.98, 1.37, 35.54], [1.58, 0.12, 34.66], [3.33, 7.6, 34.66], [0.68, 7.6, 33.83], [4.22, 0.12, 33.82], [6.84, 0.12, 33.06], [5.1, 7.6, 33.0], [2.47, 8.83, 32.18], [2.46, 1.37, 32.21], [5.12, 0.02, 31.22], [6.76, 7.6, 31.26], [4.09, 7.47, 30.42], [0.74, 0.15, 30.53], [3.27, 0.06, 29.44], [1.47, 7.65, 29.55], [5.85, 9.01, 28.89], [6.27, 1.54, 28.83], [1.46, 9.49, 28.02], [3.07, 7.6, 27.94]], "relaxed_positions_A": [[0.17, 2.38, 7.58], [2.36, 5.95, 7.37], [4.81, 4.14, 7.29], [0.02, 0.08, 8.78], [4.77, 6.4, 8.63], [2.38, 3.41, 8.3], [3.49, 9.96, 8.95], [1.4, 6.6, 8.76], [5.79, 3.18, 8.47], [0.07, 5.15, 8.7], [2.2, 8.44, 8.58], [4.67, 1.57, 8.57], [4.8, 4.1, 10.03], [2.43, 5.94, 10.14], [7.03, 7.56, 10.0], [7.0, 2.43, 10.24], [2.25, 0.91, 10.09], [4.77, 9.07, 10.09], [7.04, 4.96, 11.5], [4.7, 1.73, 11.54], [2.36, 8.35, 11.63], [3.59, 4.96, 11.53], [1.24, 1.74, 11.53], [5.83, 8.31, 11.54], [0.0, 9.94, 11.55], [2.3, 3.31, 11.55], [4.8, 6.69, 11.56], [4.76, 9.13, 12.95], [2.31, 0.85, 12.95], [0.0, 2.49, 12.99], [0.0, 7.48, 12.99], [2.31, 5.84, 13.03], [4.76, 4.14, 13.03], [0.0, 9.98, 14.43], [4.72, 6.65, 14.43], [2.36, 3.33, 14.43], [3.54, 9.98, 14.43], [1.27, 6.65, 14.43], [5.8, 3.33, 14.43], [0.0, 4.99, 14.43], [2.31, 8.27, 14.43], [4.76, 1.71, 14.43], [4.76, 4.14, 15.83], [2.31, 5.84, 15.83], [0.0, 7.48, 15.87], [0.0, 2.49, 15.87], [2.31, 0.85, 15.91], [4.76, 9.13, 15.91], [0.0, 4.99, 17.31], [4.72, 1.66, 17.31], [2.36, 8.32, 17.31], [3.54, 4.99, 17.31], [1.27, 1.66, 17.31], [5.8, 8.32, 17.31], [0.0, 9.98, 17.31], [2.31, 3.28, 17.31], [4.76, 6.7, 17.31], [4.76, 9.13, 18.71], [2.31, 0.85, 18.71], [0.0, 2.49, 18.75], [0.0, 7.48, 18.75], [2.31, 5.84, 18.79], [4.76, 4.14, 18.79], [0.0, 9.98, 20.19], [4.72, 6.65, 20.19], [2.36, 3.33, 20.19], [3.54, 9.98, 20.19], [1.27, 6.65, 20.19], [5.8, 3.33, 20.19], [0.0, 4.99, 20.19], [2.31, 8.27, 20.19], [4.76, 1.71, 20.19], [4.76, 4.14, 21.59], [2.31, 5.84, 21.59], [0.0, 7.48, 21.63], [0.0, 2.49, 21.63], [2.31, 0.85, 21.67], [4.76, 9.13, 21.67], [0.03, 4.99, 23.14], [4.71, 1.72, 23.06], [2.35, 8.25, 23.12], [3.55, 5.0, 23.07], [1.23, 1.66, 23.03], [5.82, 8.31, 23.04], [7.05, 0.01, 23.01], [2.3, 3.29, 23.03], [4.79, 6.67, 23.05], [4.75, 9.13, 24.44], [2.27, 0.84, 24.45], [0.02, 2.47, 24.56], [-0.02, 7.58, 24.62], [2.34, 5.94, 24.7], [4.78, 4.1, 24.62], [6.94, 0.09, 25.74], [4.74, 6.43, 25.76], [2.4, 3.37, 25.68], [3.55, 10.01, 25.76], [1.14, 6.81, 26.2], [5.9, 3.29, 26.13], [0.06, 4.96, 25.92], [2.51, 8.41, 26.17], [4.64, 1.66, 25.91], [4.44, 4.03, 27.5], [2.52, 6.03, 27.73], [0.35, 2.7, 27.7], [0.78, 2.45, 40.66], [4.29, 4.95, 40.66], [6.97, 4.94, 39.75], [5.18, 2.45, 39.75], [2.53, 3.7, 38.85], [2.54, 6.19, 38.85], [5.26, 4.95, 38.09], [6.89, 2.45, 38.09], [4.31, 2.45, 37.18], [0.77, 4.94, 37.18], [3.41, 4.95, 36.39], [1.67, 2.45, 36.4], [6.07, 3.7, 35.5], [6.07, 6.19, 35.5], [1.67, 4.95, 34.61], [3.42, 2.45, 34.61], [0.77, 2.45, 33.78], [4.31, 4.94, 33.78], [6.93, 4.95, 33.0], [5.21, 2.47, 32.99], [2.53, 3.7, 32.14], [2.54, 6.19, 32.16], [5.18, 4.93, 31.15], [6.96, 2.45, 31.16], [4.22, 2.42, 30.47], [0.82, 4.95, 30.47], [3.3, 4.68, 29.0], [1.67, 2.6, 29.18], [5.9, 3.88, 28.84], [6.2, 6.44, 28.9], [0.77, 4.86, 27.75], [4.15, 1.95, 27.82], [0.78, 7.44, 40.66], [4.29, -0.04, 40.66], [6.97, -0.05, 39.75], [5.18, 7.44, 39.75], [2.53, 8.69, 38.85], [2.54, 1.2, 38.85], [5.26, -0.04, 38.09], [6.89, 7.44, 38.09], [4.31, 7.44, 37.18], [0.77, -0.05, 37.18], [3.41, -0.04, 36.39], [1.67, 7.44, 36.4], [6.07, 8.69, 35.5], [6.07, 1.2, 35.5], [1.67, -0.04, 34.61], [3.42, 7.44, 34.61], [0.77, 7.44, 33.78], [4.31, -0.05, 33.78], [6.98, -0.05, 32.93], [5.2, 7.44, 32.97], [2.54, 8.68, 32.14], [2.52, 1.2, 32.18], [5.3, -0.06, 31.17], [6.91, 7.48, 31.17], [4.22, 7.42, 30.43], [0.92, -0.02, 30.37], [3.51, -0.04, 29.35], [1.7, 7.29, 29.19], [6.02, 8.81, 28.83], [6.21, 1.42, 28.84], [1.62, 9.22, 27.83], [3.55, 7.9, 27.86]], "largest_force_eV_per_A": 0.079}, "notes_on_the_results": {"warnings": ["Ba₃MgNb₂O₉'s bare levels, and so the dipole, are those of its partly filled plane, and may be far from a real surface's. So may the line-up, where the crystals hardly bond.", "The Fermi level has reached r²SCAN's own conduction band, whose carriers hold it back, so the barriers are less sure. The edges are read just behind the relaxed atoms."]}, "run_times": ["structure search with the learned potential PET-MAD and D3 (169 atoms): 716 s on 16 vCPUs (AMD EPYC).", "r²SCAN+rVV10 potentials and edges of a bulk crystal in our DFT code (15 atoms): 8 s on 16 vCPUs (AMD EPYC).", "HSE06 band edges of a bulk crystal in our DFT code (15 atoms): 10 s on 16 vCPUs (AMD EPYC).", "r²SCAN+rVV10 relaxation of a slab in our DFT code, 5 runs (64 to 169 atoms): 58 to 1,437 s each on 16 vCPUs (AMD EPYC, Intel Xeon).", "r²SCAN+rVV10 single point of a slab in our DFT code, 2 runs (169 atoms): 323 to 370 s each on 60 vCPUs (Intel Xeon).", "r²SCAN+rVV10 single point of a slab in our DFT code, 3 runs (64 to 105 atoms): 153 to 258 s each on 16 vCPUs (Intel Xeon)."]}